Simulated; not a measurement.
{"property": "how strain changes a point defect's energies", "host": "monoclinic ZrO2", "formula": "ZrO2", "defect": "Al on a site of Zr paired with N on a site of O", "symbol": "Al_Zr–N_O", "method": "Plane-wave PAW DFT, in a supercell of 144 sites with one k-point away from Γ, Gaussian smearing of 0.01 eV and no symmetry, at 0 K and without vibrations, dispersion or spin–orbit coupling. Each charge starts from its own lowest site, structure and spin, which a search of many sites, rebonded shapes and random moves had found in r²SCAN and HSE06, without strain and with an older build. HSE06 relaxed the atoms to 0.005 eV/Å without strain, and to 0.01 at each strain of the series. DD-r²SCAN and r²SCAN each moved the atoms again, without strain. Each method has its own lattice and elastic constants, and its cutoff's middle is 510 eV in HSE06, 570 eV in DD-r²SCAN and 570 eV in r²SCAN. DD-r²SCAN is a dielectric-dependent global hybrid on r²SCAN, whose 20.6% of exact exchange is the inverse of r²SCAN's optical permittivity. Each relaxed cell was searched for lower electronic states, with an open shell's net spin held. A strained one starts from the unstrained structure and magnetic order, so another form may come lower under strain. Dipoles come from the stress less the perfect supercell's, averaged over the defect's own symmetry. Charged formation energies have Kumagai and Oba's correction, with r²SCAN's static permittivity and its slope in the strain. Their dipoles take the band edge's own slope, in place of the program's estimated offset.", "known_error": "Against measurements, and as a share of their mean size, HSE06 missed the volumes of 12 dopants in Si, Ge, GaAs and diamond by 20% on average, the pressure shifts of 16 levels in Si, Ge, GaAs and InP by 19%, and the traceless dipoles of 6 defects in Si and diamond by 26%, with every clear sign right. Most of those levels' shifts are largely the band's own. No other host was checked, and so no oxide or nitride.", "definitions": "Strain and stress are positive in tension. The conventional cell's a lies along x and its b in the plane of x and y, and tensors are listed as xx, yy, zz, yz, xz and xy. The elastic dipole is minus the formation energy's slope in the strain, with the atoms' chemical potentials fixed. The relaxation volume is that energy's slope in the pressure, where 1 Å³ is 6.24 meV/GPa. It's the crystal's change of volume at a fixed number of sites. An atom's listed neighbours are only its nearest, and may leave out bonds that are over about a tenth longer. A charged defect's values depend on where its electrons go, and have the Fermi level tied to the valence band's top unless they name the conduction band. Where a strain splits either edge, dipoles and slopes take its mean, while the series takes the highest valence state and the lowest conduction one. Under biaxial strain the crystal is a film on the named plane with a free face, and under uniaxial stress a bar along the named direction with free sides, both by linear elasticity. The values hold only for the printed form and its copies under the host's symmetry. Any form on an unlike site or along an unlike bond wasn't strained, though it can lie close in energy and have slopes of the other sign.", "notes": ["By the search it can also take the charge -2, 0, +4 and +6, at which it wasn't strained.", "All the methods share a supercell and k-point that needn't have the host's symmetry. Where an unpaired electron has nearly equal orbitals to choose from, that can pick one or turn the dipole."], "host_crystal": {"space_group": "P2_1/c", "a_b_c_Å": {"HSE06": [5.15, 5.197, 5.323], "DD-r²SCAN": [5.135, 5.199, 5.305], "r²SCAN": [5.153, 5.225, 5.33]}, "β_in_HSE06_degrees": 99.6, "volume_per_atom_Å3": {"HSE06": 11.71, "DD-r²SCAN": 11.65, "r²SCAN": 11.8}, "bulk_modulus_GPa": {"HSE06": 203, "DD-r²SCAN": 185, "r²SCAN": 176}, "elastic_constants_in_HSE06_GPa": {"C11": 344, "C12": 177, "C13": 107, "C15": 45, "C22": 393, "C23": 170, "C25": -6, "C33": 293, "C35": 1, "C44": 87, "C46": -10, "C55": 92, "C66": 130}, "band_gap_eV": {"HSE06": 5.3, "DD-r²SCAN": 6.02, "r²SCAN": 4.15}, "gap_under_pressure_meV_per_GPa": {"HSE06": -3.6, "DD-r²SCAN": 1.9, "r²SCAN": 0.8}, "dipole_to_add_per_unit_charge_for_the_conduction_band_in_HSE06_eV": [0.1, 3.7, -3.5, 0.0, -2.1, 0.0]}, "states": [{"charge": 3, "net_spin_μB": 1, "structure_in_HSE06": {"point_group_within_0.04_Å": "1", "in_words": "One Al has 4 O at 1.80 to 1.89 Å and 1 N at 1.91 Å, and lies 0.91 Å from a site of Zr, which in the perfect crystal has 7 neighbours at a mean 2.15 Å. One N lies between the sites, with 2 O at 1.29 to 1.34 Å and 1 Al at 1.91 Å. A site of O, which in the perfect crystal has 3 neighbours at a mean 2.08 Å, is empty, with 2 Zr at 2.27 to 2.33 Å and 1 Al at 2.79 Å from its middle. The host's other largest moves are O by 0.47 Å and O by 0.31 Å. The largest moments, in μB, are 0.48 on N, 0.24 on O and 0.12 on O.", "nearest_atoms_Å": ["Al 1.45 -0.08 0.27", "N -0.29 -0.77 -0.13", "O -0.77 -1.60 0.73", "O -0.45 -1.14 -1.41", "O 1.36 1.22 1.52", "O 2.17 -1.34 -0.86", "O 1.69 1.24 -1.03", "O 1.71 -1.26 1.72", "O -3.18 1.30 -0.95", "Zr -2.46 2.52 0.68", "Zr -2.03 0.14 -2.18"]}, "Bader_charges_and_volumes_in_HSE06": "Al +2.57 e and 3.3 Å³; N +0.06 e and 10.2 Å³; the perfect host's O -1.36 e and 12.7 Å³; the perfect host's Zr +2.73 e and 9.8 Å³", "elastic_dipole_eV": {"HSE06": [3.7, 4.6, 3.7, 2.1, 5.0, -0.6], "DD-r²SCAN": [1.3, 4.4, -0.1, 2.1, 5.6, -0.6], "r²SCAN": [2.1, 4.5, 0.4, 1.9, 5.0, -0.5]}, "relaxation_volume_Å3": {"HSE06": 2.3, "DD-r²SCAN": -1.0, "r²SCAN": -0.2}, "relaxation_volume_with_the_Fermi_level_at_the_conduction_band_Å3": {"HSE06": 0.6, "DD-r²SCAN": 0.0, "r²SCAN": 0.1}, "slopes_of_the_formation_energy": {"meV_per_%_of_biaxial_strain": {"(0 0 1)": {"HSE06": -27, "DD-r²SCAN": -38, "r²SCAN": -44}}, "meV_per_%_of_strain_under_uniaxial_stress": {"[1 0 0]": {"HSE06": 12, "DD-r²SCAN": 38, "r²SCAN": 27}}}}, {"charge": 2, "net_spin_μB": 0, "structure_in_HSE06": {"point_group_within_0.1_Å": "1", "in_words": "One Al has 4 O at 1.82 to 1.91 Å and 1 N at 1.90 Å, and lies 0.73 Å from a site of Zr, which in the perfect crystal has 7 neighbours at a mean 2.15 Å. One N lies between the sites, with 2 O at 1.40 to 1.43 Å and 1 Al at 1.90 Å. A site of O, which in the perfect crystal has 3 neighbours at a mean 2.08 Å, is empty, with 2 Zr at 2.22 to 2.25 Å and 1 Al at 2.62 Å from its middle. The host's other largest moves are O by 0.38 Å and O by 0.33 Å.", "nearest_atoms_Å": ["Al 1.40 -0.16 0.28", "N -0.37 -0.62 -0.19", "O -0.71 -1.61 0.75", "O -0.26 -1.23 -1.48", "O 1.47 1.15 1.56", "O 2.27 -1.39 -0.80", "O 1.83 1.19 -0.98", "O 1.80 -1.32 1.75", "Zr -1.81 0.04 -2.04", "Zr -2.32 2.43 0.71"]}, "Bader_charges_and_volumes_in_HSE06": "Al +2.56 e and 3.4 Å³; N -0.35 e and 11.3 Å³", "elastic_dipole_eV": {"HSE06": [2.6, -1.7, -3.9, 3.5, 1.2, 0.0], "DD-r²SCAN": [1.6, -2.3, -5.8, 3.6, 1.4, 0.2], "r²SCAN": [2.2, -1.7, -5.2, 3.3, 1.4, 0.2]}, "relaxation_volume_Å3": {"HSE06": -1.0, "DD-r²SCAN": -2.6, "r²SCAN": -2.1}, "relaxation_volume_with_the_Fermi_level_at_the_conduction_band_Å3": {"HSE06": -2.1, "DD-r²SCAN": -2.0, "r²SCAN": -1.9}, "slopes_of_the_formation_energy": {"meV_per_%_of_biaxial_strain": {"(0 0 1)": {"HSE06": -42, "DD-r²SCAN": -48, "r²SCAN": -52}}, "meV_per_%_of_strain_under_uniaxial_stress": {"[1 0 0]": {"HSE06": -32, "DD-r²SCAN": -20, "r²SCAN": -24}}}}], "levels": [{"transition": "(+3/+2)", "above_the_valence_band_eV": {"HSE06": 1.7, "DD-r²SCAN": 2.06, "r²SCAN": 0.94}, "growth_of_its_distance_from_the_valence_band_meV_per_GPa": {"HSE06": -20, "DD-r²SCAN": -10, "r²SCAN": -12}, "growth_of_its_distance_from_the_conduction_band_meV_per_GPa": {"HSE06": 17, "DD-r²SCAN": 12, "r²SCAN": 13}}], "agreement_of_the_methods": "Each of the defect's volumes and slopes has 3 methods. Of the 9 that aren't close to zero, they differ on the sign of 1 (the volume of the charge +3), and their range is a median 38% of the largest size. They agree on the order of the charges' volumes.", "series_in_HSE06": {"hydrostatic_pressure": {"volume_change_%": [-1.5, 0.0, 1.5], "pressure_GPa": [2.91, 0.0, -3.05], "band_gap_eV": [5.294, 5.296, 5.311], "charge_+3": {"change_in_formation_energy_meV": [11, 0, -72], "the_same_at_the_conduction_band_meV": [4, 0, -27], "mean_distance_from_Al_to_its_4_nearest_O_Å": [1.845, 1.851, 1.858], "mean_distance_from_N_to_its_2_nearest_O_Å": [1.316, 1.316, 1.318]}, "charge_+2": {"change_in_formation_energy_meV": [-29, 0, 4], "the_same_at_the_conduction_band_meV": [-33, 0, 33], "mean_distance_from_Al_to_its_4_nearest_O_Å": [1.862, 1.871, 1.879], "mean_distance_from_N_to_its_2_nearest_O_Å": [1.414, 1.416, 1.418]}, "(+3/+2)_above_the_valence_band_eV": [1.659, 1.699, 1.775]}, "biaxial_strain_on_(0 0 1)": {"strain_%": [-2.0, -1.0, 0.0, 1.0, 2.0], "stress_GPa": [-8.19, -4.09, 0.0, 3.97, 7.74], "volume_change_per_unit_strain": 1.05, "band_gap_eV": [5.553, 5.396, 5.296, 5.226, 5.17], "rise_of_the_valence_top_beyond_its_mean_slope_meV": [-42, -12, 0, -10, -36], "charge_+3": {"change_in_formation_energy_meV": [-77, -12, 0, -55, -167], "the_same_at_the_conduction_band_meV": [694, 287, 0, -266, -546], "mean_distance_from_Al_to_its_4_nearest_O_Å": [1.846, 1.848, 1.851, 1.853, 1.856], "mean_distance_from_N_to_its_2_nearest_O_Å": [1.315, 1.316, 1.316, 1.317, 1.318]}, "charge_+2": {"change_in_formation_energy_meV": [-8, 14, 0, -63, -168], "the_same_at_the_conduction_band_meV": [506, 214, 0, -203, -420], "mean_distance_from_Al_to_its_4_nearest_O_Å": [1.865, 1.868, 1.871, 1.874, 1.877], "mean_distance_from_N_to_its_2_nearest_O_Å": [1.414, 1.414, 1.416, 1.417, 1.418]}, "(+3/+2)_above_the_valence_band_eV": [1.768, 1.726, 1.699, 1.692, 1.699]}, "uniaxial_stress_along_[1 0 0]": {"strain_%": [-1.0, 0.0, 1.0], "stress_GPa": [-2.3, 0.0, 2.43], "volume_change_per_unit_strain": 0.47, "band_gap_eV": [5.296, 5.296, 5.285], "charge_+3": {"change_in_formation_energy_meV": [-28, 0, -2], "the_same_at_the_conduction_band_meV": [-28, 0, -35], "mean_distance_from_Al_to_its_4_nearest_O_Å": [1.854, 1.851, 1.849], "mean_distance_from_N_to_its_2_nearest_O_Å": [1.318, 1.316, 1.316]}, "charge_+2": {"change_in_formation_energy_meV": [30, 0, -40], "the_same_at_the_conduction_band_meV": [29, 0, -62], "mean_distance_from_Al_to_its_4_nearest_O_Å": [1.871, 1.871, 1.87], "mean_distance_from_N_to_its_2_nearest_O_Å": [1.416, 1.416, 1.416]}, "(+3/+2)_above_the_valence_band_eV": [1.756, 1.699, 1.661]}}, "run_times": ["HSE06 relaxation and search for lower states of the perfect supercell, in the DFT code (144 atoms): 37 s on one H200.", "HSE06 relaxation and search for lower states, in the DFT code, 2 runs (144 atoms): 30 to 34 s each on one H100.", "HSE06 relaxations and searches for lower states under strain of the perfect supercell, in the DFT code, 2 runs (144 atoms): 54 to 107 s each on one H100.", "HSE06 relaxations and searches for lower states under strain of the perfect supercell, in the DFT code (144 atoms): 51 s on one H200.", "HSE06 relaxations and searches for lower states under strain, in the DFT code, 2 runs (144 atoms): 195 to 218 s each on one H100.", "DD-r²SCAN relaxation and search for lower states of the perfect supercell, in the DFT code (144 atoms): 49 s on one H200.", "DD-r²SCAN relaxation and search for lower states, in the DFT code, 2 runs (144 atoms): 44 to 46 s each on one H100.", "r²SCAN relaxation and search for lower states of the perfect supercell, in the DFT code (144 atoms): 147 s on 8 vCPUs (AMD EPYC).", "r²SCAN relaxation and search for lower states, in the DFT code, 2 runs (144 atoms): 278 to 499 s each on 8 vCPUs (AMD EPYC, Intel Xeon)."]}